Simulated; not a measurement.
{"series": "Wet etching by HO₂⁻, keeping its O–O bond, with 3 further water molecules: Si(GeH₃)–GeH₃, with H or OH on the centre", "what_changes": "the number of OH groups on the centre", "about": "These values are gathered from the members' own records, and the series may have further members that aren't given here. A pair of members is compared in the methods that have both. The methods disagree on it if two put it in opposite orders, each by more than any stated margin, and it's otherwise too close to tell if one is within that margin. Signs are counted likewise. A percentage is null where the mean size is within the margin. Agreement between methods doesn't show that they're right.", "quantities": [{"quantity": "the free-energy barrier at 25 °C, in kJ/mol, as the largest rise from the separate reactants, their complex or an intermediate", "methods_and_checks": ["Each cluster is a free molecule, whose name gives the bond that breaks after a dash, or as atoms 1 and 2 of its SMILES, and one step's rate isn't a film's etch rate. The functionals' values are def2-TZVPD single points by PySCF 2.15.1, in SMD water unless another continuum is named, on B3LYP-D4's structures, which a learned potential proposed, and with B3LYP-D4's vibrations. Any CCSD(T) is Psi4 1.11's DLPNO, with MP2's correction to the basis limit and ωB97M-V's solvation. The separate reactants are the cluster alone, and the etchant with its waters, each at 1 mol/L but for water, which is pure. Every method's barrier is along the path whose top is the lowest found by ωB97M-V, though it may start from a minimum beside that path, and every method's highest free energy is on that same path, which needn't be the lowest by the other methods. These calculations missed their check against measurements. ωB97M-V's barriers are 13 kJ/mol (17%) off on average for molecules in water, and order 49 of 53 clearly different pairs rightly, but its differences are about as far off as the measured ones are large. Against films' etch rates it's 27 kJ/mol (30%) off for Si, Ge and their compounds, and 44 (54%) too low for metals' oxides. It orders only 24 of 35 clear pairs of films rightly, and wrongly makes nitride faster than silica in dilute HF, and Ge slower than Si in H₂O₂."], "members": [{"member": "SiH₂(GeH₃)–GeH₃", "note": "Associative.", "ωB97M-V": 50.1, "PBE0-D3(BJ)": 61.1, "r²SCAN-D4": 56.1, "LC-ωPBE-D3(BJ)": 76.4, "ωB97M-V in C-PCM": 42.8}, {"member": "Si(GeH₃)(OH)₂–GeH₃", "note": "Associative.", "ωB97M-V": 35.7, "PBE0-D3(BJ)": 45.7, "r²SCAN-D4": 39.2, "ωB97M-V in C-PCM": 32.0}]}, {"quantity": "the path's highest free energy above the separate reactants at 25 °C, in kJ/mol", "methods_and_checks": ["Each cluster is a free molecule, whose name gives the bond that breaks after a dash, or as atoms 1 and 2 of its SMILES, and one step's rate isn't a film's etch rate. The functionals' values are def2-TZVPD single points by PySCF 2.15.1, in SMD water unless another continuum is named, on B3LYP-D4's structures, which a learned potential proposed, and with B3LYP-D4's vibrations. Any CCSD(T) is Psi4 1.11's DLPNO, with MP2's correction to the basis limit and ωB97M-V's solvation. The separate reactants are the cluster alone, and the etchant with its waters, each at 1 mol/L but for water, which is pure. Every method's barrier is along the path whose top is the lowest found by ωB97M-V, though it may start from a minimum beside that path, and every method's highest free energy is on that same path, which needn't be the lowest by the other methods. These calculations missed their check against measurements. ωB97M-V's barriers are 13 kJ/mol (17%) off on average for molecules in water, and order 49 of 53 clearly different pairs rightly, but its differences are about as far off as the measured ones are large. Against films' etch rates it's 27 kJ/mol (30%) off for Si, Ge and their compounds, and 44 (54%) too low for metals' oxides. It orders only 24 of 35 clear pairs of films rightly, and wrongly makes nitride faster than silica in dilute HF, and Ge slower than Si in H₂O₂."], "members": [{"member": "SiH₂(GeH₃)–GeH₃", "ωB97M-V": 50.1, "PBE0-D3(BJ)": 61.1, "r²SCAN-D4": 56.1, "LC-ωPBE-D3(BJ)": 76.4, "ωB97M-V in C-PCM": 42.8}, {"member": "Si(GeH₃)(OH)₂–GeH₃", "ωB97M-V": 32.6, "PBE0-D3(BJ)": 36.8, "r²SCAN-D4": 26.6, "ωB97M-V in C-PCM": 22.1}]}]}